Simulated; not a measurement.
{"series": "Selective deposition: each precursor on a layer of BuPO₃H₂ [butylphosphonic acid] on methylated amorphous SiO₂ (a model of SiOCH), with 2.8 Si–CH₃ and 1.4 OH per nm²", "what_changes": "the precursor", "about": "These values are gathered from the members' own records, and the series may have further members that aren't given here. A pair of members is compared in the methods that have both. The methods disagree on it if two put it in opposite orders, each by more than any stated margin, and it's otherwise too close to tell if one is within that margin. Signs are counted likewise. A percentage is null where the mean size is within the margin. Agreement between methods doesn't show that they're right.", "quantities": [{"quantity": "the whole precursor's adsorption energy on the full layer, in eV", "methods_and_checks": ["Plane-wave PAW DFT on slabs in the DFT code. Learned potentials proposed the structures, r²SCAN+rVV10 converged them, and any other method is a single point on those. Energies have no zero-point terms. Each member has the fastest of its searched reactions, by transition-state theory at 250 °C and 10 Pa, so the sort can change along the series. A product can fall back until its by-product leaves, or until a further step uses it up, which is assumed to take a second. An H atom that splits off an arriving molecule on a metal is assumed not to return. The layer is one packing in a small periodic cell, on an ideal slab, and a missing molecule repeats in every cell. A real layer has a range of gaps, and boundaries and dirt, and can spread aside to make room. A co-reactant can also change it, as by hydrolysing a silane's remaining ligands. So these numbers don't say whether a real film grows. No barrier in a layer has been checked against a measurement. Forty cases on layers were searched again, from another seed and with twice the effort. In r²SCAN+rVV10, 76 bound states moved by 0.06 eV on average (5% of the binding), and three were lower by 0.2 to 0.9 eV. 126 reactions' tops moved by 0.15 eV (13% of their mean distance from the gas's level): 12 were lower by 0.2 to 1.3 eV, and 14 higher by 0.2 to 1.0. So the fastest rate at 250 °C moved over a hundredfold on 17 of 75 faces. Both searches share their potentials and their rules for sites, and can miss the same path. These are calculated steps on ideal slabs, and no forecast of whether or where a film grows, even where the methods agree. A rule that we built on such steps called 22 of 50 published cases of selective deposition rightly (44%), where always saying “no selectivity” gets 25."], "members": [{"member": "Hf(NMe₂)₄ [tetrakis(dimethylamido)hafnium]", "r²SCAN+rVV10": -0.78, "rev-vdW-DF2": -0.69, "optB88-vdW": -1.06, "HSE06-D3(BJ)": -0.88, "ωB97M-V": -0.88}, {"member": "HfCl₄ [hafnium tetrachloride]", "r²SCAN+rVV10": -1.66, "rev-vdW-DF2": -1.43, "optB88-vdW": -1.65, "HSE06-D3(BJ)": -1.74, "ωB97M-V": -1.77}, {"member": "MoCl₅ [molybdenum pentachloride]", "r²SCAN+rVV10": -1.42, "rev-vdW-DF2": -1.3, "optB88-vdW": -1.44, "HSE06-D3(BJ)": -1.51}, {"member": "MoO₂Cl₂ [dichlorodioxomolybdenum]", "r²SCAN+rVV10": -0.92, "rev-vdW-DF2": -0.85, "optB88-vdW": -0.98, "HSE06-D3(BJ)": -1.09, "ωB97M-V": -0.92}, {"member": "Ru(EtCp)(dmpd) [(2,4-dimethylpentadienyl)(ethylcyclopentadienyl)ruthenium]", "r²SCAN+rVV10": -0.86, "rev-vdW-DF2": -0.77, "optB88-vdW": -1.13, "HSE06-D3(BJ)": -0.97, "ωB97M-V": -0.96}, {"member": "Ru(EtCp)₂ [bis(ethylcyclopentadienyl)ruthenium]", "r²SCAN+rVV10": -0.9, "rev-vdW-DF2": -0.83, "optB88-vdW": -1.16, "HSE06-D3(BJ)": -1.01, "ωB97M-V": -0.97}, {"member": "Ru(PhEt)(Et-chd) [(1-ethyl-1,4-cyclohexadiene)(ethylbenzene)ruthenium]", "r²SCAN+rVV10": -0.88, "rev-vdW-DF2": -0.85, "optB88-vdW": -1.21, "HSE06-D3(BJ)": -1.03}, {"member": "Ru(chd)(CO)₃ [tricarbonyl(1,3-cyclohexadiene)ruthenium]", "r²SCAN+rVV10": -0.68, "rev-vdW-DF2": -0.6, "optB88-vdW": -0.89, "HSE06-D3(BJ)": -0.75, "ωB97M-V": -0.75}, {"member": "Ru(dmbd)(CO)₃ [tricarbonyl(2,3-dimethylbutadiene)ruthenium]", "r²SCAN+rVV10": -0.74, "rev-vdW-DF2": -0.68, "optB88-vdW": -0.98, "HSE06-D3(BJ)": -0.82, "ωB97M-V": -0.8}, {"member": "Ru(tmm)(CO)₃ [tricarbonyl(trimethylenemethane)ruthenium]", "r²SCAN+rVV10": -0.6, "rev-vdW-DF2": -0.51, "optB88-vdW": -0.78, "HSE06-D3(BJ)": -0.66, "ωB97M-V": -0.65}, {"member": "RuCp₂ [bis(cyclopentadienyl)ruthenium]", "r²SCAN+rVV10": -0.77, "rev-vdW-DF2": -0.67, "optB88-vdW": -0.93, "HSE06-D3(BJ)": -0.85, "ωB97M-V": -0.82}, {"member": "RuO₄ [ruthenium tetroxide]", "r²SCAN+rVV10": -0.43, "rev-vdW-DF2": -0.32, "optB88-vdW": -0.48, "HSE06-D3(BJ)": -0.48, "ωB97M-V": -0.4}], "agreement": {"margin": 0.1, "all methods": {"on_each_member's_sign": {"agree": 12, "disagree": 0}, "on_each_pair's_order": {"agree": 44, "disagree": 1, "too_close_to_tell": 21}}, "rev-vdW-DF2 against r²SCAN+rVV10": {"on_each_member's_sign": {"agree": 12, "disagree": 0}, "on_each_pair's_order": {"agree": 49, "disagree": 0, "too_close_to_tell": 17}, "mean_difference": 0.095, "mean_absolute_difference_as_percent_of_the_mean_size": 10.7, "mean_absolute_difference_in_changes_between_members_as_percent_of_their_mean_size": 13.4}, "optB88-vdW against r²SCAN+rVV10": {"on_each_member's_sign": {"agree": 12, "disagree": 0}, "on_each_pair's_order": {"agree": 45, "disagree": 0, "too_close_to_tell": 21}, "mean_difference": -0.171, "mean_absolute_difference_as_percent_of_the_mean_size": 19.5, "mean_absolute_difference_in_changes_between_members_as_percent_of_their_mean_size": 37.4}, "HSE06-D3(BJ) against r²SCAN+rVV10": {"on_each_member's_sign": {"agree": 12, "disagree": 0}, "on_each_pair's_order": {"agree": 50, "disagree": 0, "too_close_to_tell": 16}, "mean_difference": -0.0958, "mean_absolute_difference_as_percent_of_the_mean_size": 10.8, "mean_absolute_difference_in_changes_between_members_as_percent_of_their_mean_size": 11.1}, "ωB97M-V against r²SCAN+rVV10": {"on_each_member's_sign": {"agree": 10, "disagree": 0}, "on_each_pair's_order": {"agree": 30, "disagree": 0, "too_close_to_tell": 15}, "mean_difference": -0.058, "mean_absolute_difference_as_percent_of_the_mean_size": 7.7, "mean_absolute_difference_in_changes_between_members_as_percent_of_their_mean_size": 15.4}}}, {"quantity": "the energy of the fastest reaction's top on the full layer, from the reactants, in eV", "methods_and_checks": ["Plane-wave PAW DFT on slabs in the DFT code. Learned potentials proposed the structures, r²SCAN+rVV10 converged them, and any other method is a single point on those. Energies have no zero-point terms. Each member has the fastest of its searched reactions, by transition-state theory at 250 °C and 10 Pa, so the sort can change along the series. A product can fall back until its by-product leaves, or until a further step uses it up, which is assumed to take a second. An H atom that splits off an arriving molecule on a metal is assumed not to return. The layer is one packing in a small periodic cell, on an ideal slab, and a missing molecule repeats in every cell. A real layer has a range of gaps, and boundaries and dirt, and can spread aside to make room. A co-reactant can also change it, as by hydrolysing a silane's remaining ligands. So these numbers don't say whether a real film grows. No barrier in a layer has been checked against a measurement. Forty cases on layers were searched again, from another seed and with twice the effort. In r²SCAN+rVV10, 76 bound states moved by 0.06 eV on average (5% of the binding), and three were lower by 0.2 to 0.9 eV. 126 reactions' tops moved by 0.15 eV (13% of their mean distance from the gas's level): 12 were lower by 0.2 to 1.3 eV, and 14 higher by 0.2 to 1.0. So the fastest rate at 250 °C moved over a hundredfold on 17 of 75 faces. Both searches share their potentials and their rules for sites, and can miss the same path. These are calculated steps on ideal slabs, and no forecast of whether or where a film grows, even where the methods agree. A rule that we built on such steps called 22 of 50 published cases of selective deposition rightly (44%), where always saying “no selectivity” gets 25."], "members": [{"member": "Hf(NMe₂)₄ [tetrakis(dimethylamido)hafnium]", "note": "[C₄H₉O₃P]H* + Hf(NMe₂)₄ → [C₄H₉O₃P]Hf(NMe₂)₃* + HNMe₂, where the inhibitor's group is in square brackets. Its top is a constrained structure, and no saddle.", "r²SCAN+rVV10": -1.03, "rev-vdW-DF2": -0.91, "optB88-vdW": -1.27, "HSE06-D3(BJ)": -1.1, "ωB97M-V": -1.03}, {"member": "HfCl₄ [hafnium tetrachloride]", "note": "[C₄H₉O₃P]H* + HfCl₄ → [C₄H₉O₃P]HfCl₃* + HCl, where the inhibitor's group is in square brackets. It rises to its products."}, {"member": "MoCl₅ [molybdenum pentachloride]", "note": "[C₄H₉O₃P]H* + MoCl₅ → [C₄H₉O₃P]MoCl₄* + HCl, where the inhibitor's group is in square brackets.", "r²SCAN+rVV10": -0.5, "rev-vdW-DF2": -0.48, "optB88-vdW": -0.62, "HSE06-D3(BJ)": -0.66}, {"member": "MoO₂Cl₂ [dichlorodioxomolybdenum]", "note": "[C₄H₉O₃P]H* + MoO₂Cl₂ → [C₄H₉O₃P]MoO₂Cl* + HCl, where the inhibitor's group is in square brackets. Its top is a constrained structure, and no saddle.", "rev-vdW-DF2": -0.32, "optB88-vdW": -0.46, "HSE06-D3(BJ)": -0.48, "ωB97M-V": -0.28}, {"member": "Ru(EtCp)(dmpd) [(2,4-dimethylpentadienyl)(ethylcyclopentadienyl)ruthenium]", "note": "[C₄H₉O₃P]H* + Ru(EtCp)(dmpd) → [C₄H₉O₃P]Ru(EtCp)* + Hdmpd, where the inhibitor's group is in square brackets. Its top is a constrained structure, and no saddle.", "r²SCAN+rVV10": 0.82, "rev-vdW-DF2": 0.88, "optB88-vdW": 0.58, "HSE06-D3(BJ)": 0.84, "ωB97M-V": 0.82}, {"member": "Ru(EtCp)₂ [bis(ethylcyclopentadienyl)ruthenium]", "note": "[C₄H₉O₃P]H* + Ru(EtCp)₂ → [C₄H₉O₃P]Ru(EtCp)* + EtCpH, where the inhibitor's group is in square brackets.", "r²SCAN+rVV10": 1.18, "rev-vdW-DF2": 1.11, "optB88-vdW": 0.76, "HSE06-D3(BJ)": 1.25, "ωB97M-V": 1.54}, {"member": "Ru(PhEt)(Et-chd) [(1-ethyl-1,4-cyclohexadiene)(ethylbenzene)ruthenium]", "note": "O–H* + Ru(PhEt)(Et-chd) → O–Ru(PhEt)(Et-chd·H)*.", "r²SCAN+rVV10": 0.96, "rev-vdW-DF2": 1.0, "optB88-vdW": 0.55, "HSE06-D3(BJ)": 1.0}, {"member": "Ru(chd)(CO)₃ [tricarbonyl(1,3-cyclohexadiene)ruthenium]", "note": "[C₄H₁₀O₃P]* + Ru(chd)(CO)₃ → [C₄H₁₀O₃P]Ru(chd)(CO)₂* + CO, where the inhibitor's group is in square brackets.", "r²SCAN+rVV10": 1.91, "rev-vdW-DF2": 1.89, "optB88-vdW": 1.53, "HSE06-D3(BJ)": 1.86, "ωB97M-V": 1.75}, {"member": "Ru(tmm)(CO)₃ [tricarbonyl(trimethylenemethane)ruthenium]", "note": "O–H* + Ru(tmm)(CO)₃ → O–Ru(CO)₃(tmm·H)*.", "r²SCAN+rVV10": 0.91, "rev-vdW-DF2": 0.93, "optB88-vdW": 0.65, "HSE06-D3(BJ)": 0.93, "ωB97M-V": 1.08}, {"member": "RuCp₂ [bis(cyclopentadienyl)ruthenium]", "note": "[C₄H₉O₃P]H* + RuCp₂ → [C₄H₉O₃P]Ru(C₅H₅)* + CpH, where the inhibitor's group is in square brackets.", "r²SCAN+rVV10": 1.46, "rev-vdW-DF2": 1.4, "optB88-vdW": 1.15, "HSE06-D3(BJ)": 1.6, "ωB97M-V": 1.86}, {"member": "RuO₄ [ruthenium tetroxide]", "note": "[C₄H₉O₃P]H* + RuO₄ → [C₄H₉O₃P]ORuO₂(OH)*, where the inhibitor's group is in square brackets.", "r²SCAN+rVV10": 0.62, "rev-vdW-DF2": 0.65, "optB88-vdW": 0.57, "HSE06-D3(BJ)": 0.58, "ωB97M-V": 0.73}]}]}